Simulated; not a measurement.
{"reaction": "Ta(NH2)3Cl2 + NH3 → Ta(NH2)4Cl + HCl", "what": "Protolysis in the gas: the NH2 of NH3 takes the place of Cl on Ta, and that leaves with its H.", "about": "One reaction of two uncharged molecules in the gas. The first is a precursor for atomic layer or chemical vapour deposition, a fragment of one or the product of its earlier exchanges, and the other a co-reactant, etchant, by-product or radical that it may meet. Such reactions run where doses overlap, and are only analogues of those on a surface. The reaction was listed by rule, so the same pair may react faster in another way, and its molecules may never have been made. Each is taken as a monomer, though some, such as BH3 and many of Al's, dimerise. Formulas show which atoms are joined, and no multiple bonds.", "method": {"program": "PySCF 2.15.1, in Gaussian basis sets with density fitting. Elements beyond Kr have scalar-relativistic core potentials, and lighter ones no relativity.", "search": "The learned potential OrbMol-v2 searched each molecule's shapes, conformers and spins. It sought the path from random guesses with the bonds half made, and by drawing the free molecules together, and followed each saddle down on both sides. Isomers of one complex are taken to interconvert freely.", "structures": "The lowest few forms of each molecule and the lowest path's saddles were relaxed in ωB97X-D3(BJ), in def2-TZVP with def2-SVP on C and H. So were that path's intermediates, and the reactants' complex and the deepest one where the potential binds them by over 34 kJ/mol, in one whole spin. That functional also gave the harmonic vibrations (by finite differences), the dipoles, the Mayer bond orders and the Hirshfeld charges, whose free atoms are spherical, spin-restricted Hartree–Fock ones.", "energies": "Single points on those structures in def2-TZVPD, with no counterpoise correction. ωB97M-V is the main method, and each molecule has the spin that is lowest in it. Open shells are unrestricted, and so is a singlet saddle, pair's complex or molecule with a partly filled d shell, where ωB97X-D3(BJ) finds that lower. Those states were tested for stability only in that functional, from which the others start. The d⁰ molecules of Cr, Ru and Os were tested too, unless a doubt says otherwise, but are taken as open shells only where all four functionals prefer that by 8 kJ/mol or more, since exact exchange favours it. Other singlet molecules are restricted and untested. r²SCAN has no exact exchange, and usually puts barriers too low. Spin–orbit coupling is left out, but for the levels of free O, OH and halogen atoms, which are from separate first-order PBE0 runs in our DFT code.", "CCSD(T)": "On restricted Hartree–Fock orbitals with a frozen core, in def2-TZVPP, plus MP2's change on going to def2-QZVPP. It isn't extrapolated to a complete basis. Transition metals' outer s and p shells, and the d shells of Ga to Br and In to I, are correlated in these valence bases with no counterpoise correction, which overbinds their saddles and complexes (by up to 26 kJ/mol, or 39%, in a few tests in MP2).", "thermal_terms": "Ideal gases at 1 bar, of rigid rotors with unscaled harmonic vibrations, each in one conformer. The entropy of modes under about 100 cm⁻¹ is damped by Grimme's formula. All the methods share these terms.", "rates": "Transition-state theory from the free reactants over each saddle, with Eckart's tunnelling. That is in series with their meeting, as hard spheres 5 Å across, and with the products' parting, by detailed balance with such a meeting (or for a single product, with its falling apart at kT/h). They're forward rates, in the limit of high pressure, with any complex in a steady state. An error of 10 kJ/mol changes one eightfold at 300 °C. The shared entropies' error can be tenfold too, and isn't in the spread."}, "known_errors": ["Against measurements on small molecules, ωB97M-V missed three of our five marks. Its reaction enthalpies are off by 7 kJ/mol on average (8%) in 27 cases with no transition metal, which passed, and by 20 (24%) in 14 with one, which missed. Its 16 rates of abstraction are off threefold on average, which passed. Its 12 other rates are off twentyfold, and their changes between like cases by 106%, which missed. The worst are its only two of transition metals: Ti(NMe2)4 with NH3 is ten million times too slow, for no known reason, and Fe(CO)4 with H2, which changes spin, 20,000 times too fast. Its 20 activation energies are off by 7 kJ/mol (42%), which missed. In that order CCSD(T), which lacks that Ti case, is off by 6%, 16%, elevenfold, eightfold and 21%. Four more cases have no calculated rate. Nearly all the rates are of silanes and germanes, and none is of Mo, W, Ru, Rh or Ir, nor of an exchange between centres, a silylation, an addition to an oxo or a transfer of O.", "In 47 random cases with a rate, most of them small, a separate search from other random starts gave one over ten times higher in 1 (2%), by 300,000 times, and over ten times lower in 2.", "DFT refines only the potential's lowest saddle for a stage, unless that fails. "], "molecules": {"Ta(NH2)3Cl2": {"spin": "singlet", "reacting_bonds": ["Ta–Cl 2.36 Å, order 1.00"], "charges_e": ["Ta +0.71"], "dipole_D": 1.2, "symmetry_number": 2}, "NH3": {"spin": "singlet", "reacting_bonds": ["H–N 1.01 Å, order 1.00"], "dipole_D": 1.7, "symmetry_number": 3}, "Ta(NH2)4Cl": {"spin": "singlet", "reacting_bonds": ["Ta–N 1.99 Å, order 1.22"], "charges_e": ["Ta +0.73"], "dipole_D": 4.33, "symmetry_number": 1}, "HCl": {"spin": "singlet", "reacting_bonds": ["H–Cl 1.28 Å, order 0.99"], "dipole_D": 1.26, "symmetry_number": 1}}, "reaction_enthalpy_at_298_K_kJ_mol": {"ωB97M-V": 68.1, "PW6B95-D3(BJ)": 72.8, "PBE0-D3(BJ)": 72.2, "r²SCAN-D4": 73.1, "CCSD(T)": 65.5, "range": "7.6 kJ/mol, 11% of their mean size", "signs": "agree"}, "of_which_zero_point_kJ_mol": -7.7, "reaction_entropy_at_298_K_J_mol_K": 0.5, "ωB97M-V_reaction_free_energy_at_1_bar_kJ_mol": {"100 °C": 68.0, "200 °C": 67.8, "300 °C": 67.5, "400 °C": 67.1}, "paths": [{"whole_spin": "singlet", "tries": 200, "path": "The lowest found. A lower one may exist.", "stages": [{"imaginary_mode_cm-1": "190i", "enthalpy_over_the_free_reactants_at_298_K_kJ_mol": {"ωB97M-V": 41.9, "PW6B95-D3(BJ)": 44.0, "PBE0-D3(BJ)": 31.3, "r²SCAN-D4": 30.2, "CCSD(T)": 40.4, "range": "13.8 kJ/mol, 37% of their mean size", "signs": "agree"}, "of_which_zero_point_kJ_mol": -2.6, "entropy_at_298_K_J_mol_K": -147.0, "parting": ["Ta–Cl 3.63 Å, order 0.13", "H–N 1.54 Å, order 0.23"], "forming": ["Ta–N 2.08 Å, order 0.90", "H–Cl 1.41 Å, order 0.71"], "charge_on_the_first_reactants_atoms_e": -0.03, "structure_Å": "Ta 0.00 0.00 0.00; Cl -2.19 -0.49 -0.85; Cl -1.30 2.08 2.67; N 1.78 0.83 0.29; H 2.25 1.52 -0.28; H 2.33 0.62 1.11; N 0.68 -1.17 -1.43; H 0.08 -1.65 -2.08; H 1.66 -1.26 -1.67; N -0.08 -0.94 1.70; H -0.46 -0.47 2.53; H 0.08 -1.92 1.86; N -0.69 1.96 -0.20; H -0.04 2.73 -0.30; H -1.52 2.13 -0.76; H -1.08 2.10 1.28"}], "lowest_complexes_found": [{"what": "the reactants' complex", "enthalpy_over_the_free_reactants_at_298_K_kJ_mol": {"ωB97M-V": -80.1, "PW6B95-D3(BJ)": -76.8, "PBE0-D3(BJ)": -78.2, "r²SCAN-D4": -78.0, "range": "3.3 kJ/mol, 4% of their mean size", "signs": "agree"}, "entropy_at_298_K_J_mol_K": -139.6, "parting": ["Ta–Cl 2.43 Å, order 0.90", "H–N 1.02 Å, order 0.96"], "forming": ["Ta–N 2.36 Å, order 0.40", "H–Cl 2.65 Å, order 0.00"], "charge_on_the_first_reactants_atoms_e": -0.25}]}], "rates": {"°C": [100, 200, 300, 400], "log10_rate_constant_cm3_per_molecule_and_s": {"ωB97M-V": [-20.1, -18.7, -17.7, -17.1], "PW6B95-D3(BJ)": [-20.4, -18.9, -17.9, -17.2], "PBE0-D3(BJ)": [-19.5, -17.7, -16.8, -16.3], "r²SCAN-D4": [-19.6, -17.7, -16.7, -16.2], "CCSD(T)": [-19.8, -18.5, -17.6, -16.9], "range": [0.9, 1.2, 1.2, 1.0]}, "ωB97M-V_log10_chance_per_collision": [-10.8, -9.4, -8.6, -7.9], "ωB97M-V_limited_at_300_°C_by": "a saddle", "ωB97M-V_tunnelling_factor_at_the_highest_saddle": [1.0, 1.0, 1.0, 1.0]}, "run_times": ["search over shapes, conformers and spins, with the learned potential OrbMol-v2, 4 runs (2 to 14 atoms): 10 to 55 s each on 4 vCPUs (AMD EPYC, Intel Xeon).", "ωB97X-D3(BJ) relaxations and vibrations, and single points in four functionals, in PySCF, 2 runs (12 to 14 atoms): 881 to 1,238 s each on 8 vCPUs (AMD EPYC).", "ωB97X-D3(BJ) relaxations and vibrations, and single points in four functionals, in PySCF, 2 runs (2 to 4 atoms): 8 to 16 s each on 4 vCPUs (AMD EPYC).", "search for a reaction's path, with the learned potential OrbMol-v2, 2 runs (16 atoms): 483 to 566 s each on 16 vCPUs (AMD EPYC).", "ωB97X-D3(BJ) saddle search and vibrations, and single points in four functionals, in PySCF (16 atoms): 1,675 s on 8 vCPUs (AMD EPYC).", "ωB97X-D3(BJ) relaxation of a complex, its vibrations, and single points in four functionals, in PySCF (16 atoms): 2,384 s on 8 vCPUs (AMD EPYC).", "CCSD(T) in a triple-zeta basis, and MP2 in that and a quadruple-zeta one, in PySCF (16 atoms): 2,683 s on 32 vCPUs (AMD EPYC).", "CCSD(T) in a triple-zeta basis, and MP2 in that and a quadruple-zeta one, in PySCF, 2 runs (12 to 14 atoms): 1,286 to 1,790 s each on 16 vCPUs (AMD EPYC, Intel Xeon).", "CCSD(T) in a triple-zeta basis, and MP2 in that and a quadruple-zeta one, in PySCF, 2 runs (2 to 4 atoms): 4 to 8 s each on 4 vCPUs (AMD EPYC)."]}